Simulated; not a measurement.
{"series": "Selective deposition: Ru(tmm)(CO)₃ [tricarbonyl(trimethylenemethane)ruthenium] on a layer of Si(nBu)(OH)₃ [butyltrihydroxysilane] on each surface", "what_changes": "the surface", "about": "These values are gathered from the members' own records, and the series may have further members that aren't given here. A pair of members is compared in the methods that have both. The methods disagree on it if two put it in opposite orders, each by more than any stated margin, and it's otherwise too close to tell if one is within that margin. Signs are counted likewise. A percentage is null where the mean size is within the margin. Agreement between methods doesn't show that they're right.", "quantities": [{"quantity": "the whole precursor's adsorption energy on the full layer, in eV", "methods_and_checks": ["Plane-wave PAW DFT on slabs in the DFT code. Learned potentials proposed the structures, r²SCAN+rVV10 converged them, and any other method is a single point on those. Energies have no zero-point terms. Each member has the fastest of its searched reactions, by transition-state theory at 250 °C and 10 Pa, so the sort can change along the series. A product can fall back until its by-product leaves, or until a further step uses it up, which is assumed to take a second. An H atom that splits off an arriving molecule on a metal is assumed not to return. The layer is one packing in a small periodic cell, on an ideal slab, and a missing molecule repeats in every cell. A real layer has a range of gaps, and boundaries and dirt, and can spread aside to make room. A co-reactant can also change it, as by hydrolysing a silane's remaining ligands. So these numbers don't say whether a real film grows. No barrier in a layer has been checked against a measurement. Forty cases on layers were searched again, from another seed and with twice the effort. In r²SCAN+rVV10, 76 bound states moved by 0.06 eV on average (5% of the binding), and three were lower by 0.2 to 0.9 eV. 126 reactions' tops moved by 0.15 eV (13% of their mean distance from the gas's level): 12 were lower by 0.2 to 1.3 eV, and 14 higher by 0.2 to 1.0. So the fastest rate at 250 °C moved over a hundredfold on 17 of 75 faces. Both searches share their potentials and their rules for sites, and can miss the same path. These are calculated steps on ideal slabs, and no forecast of whether or where a film grows, even where the methods agree. A rule that we built on such steps called 22 of 50 published cases of selective deposition rightly (44%), where always saying “no selectivity” gets 25."], "members": [{"member": "amorphous SiO₂ with 4.1 OH per nm²", "r²SCAN+rVV10": -0.68, "rev-vdW-DF2": -0.59, "optB88-vdW": -0.91, "HSE06-D3(BJ)": -0.67, "ωB97M-V": -0.76}, {"member": "amorphous Si₃N₄ with 4.3 NH₂ and 4.3 NH per nm²", "r²SCAN+rVV10": -0.55, "rev-vdW-DF2": -0.47, "optB88-vdW": -0.72, "HSE06-D3(BJ)": -0.53, "ωB97M-V": -0.62}, {"member": "bare Ru(0001)", "r²SCAN+rVV10": -0.42, "rev-vdW-DF2": -0.33, "optB88-vdW": -0.54}, {"member": "methylated amorphous SiO₂ (a model of SiOCH), with 2.8 Si–CH₃ and 1.4 OH per nm²", "r²SCAN+rVV10": -0.62, "rev-vdW-DF2": -0.55, "optB88-vdW": -0.82, "HSE06-D3(BJ)": -0.59, "ωB97M-V": -0.68}]}, {"quantity": "the energy of the fastest reaction's top on the full layer, from the reactants, in eV"}, {"quantity": "the whole precursor's adsorption energy on the layer with one molecule missing, in eV", "methods_and_checks": ["Plane-wave PAW DFT on slabs in the DFT code. Learned potentials proposed the structures, r²SCAN+rVV10 converged them, and any other method is a single point on those. Energies have no zero-point terms. Each member has the fastest of its searched reactions, by transition-state theory at 250 °C and 10 Pa, so the sort can change along the series. A product can fall back until its by-product leaves, or until a further step uses it up, which is assumed to take a second. An H atom that splits off an arriving molecule on a metal is assumed not to return. The layer is one packing in a small periodic cell, on an ideal slab, and a missing molecule repeats in every cell. A real layer has a range of gaps, and boundaries and dirt, and can spread aside to make room. A co-reactant can also change it, as by hydrolysing a silane's remaining ligands. So these numbers don't say whether a real film grows. No barrier in a layer has been checked against a measurement. Forty cases on layers were searched again, from another seed and with twice the effort. In r²SCAN+rVV10, 76 bound states moved by 0.06 eV on average (5% of the binding), and three were lower by 0.2 to 0.9 eV. 126 reactions' tops moved by 0.15 eV (13% of their mean distance from the gas's level): 12 were lower by 0.2 to 1.3 eV, and 14 higher by 0.2 to 1.0. So the fastest rate at 250 °C moved over a hundredfold on 17 of 75 faces. Both searches share their potentials and their rules for sites, and can miss the same path. These are calculated steps on ideal slabs, and no forecast of whether or where a film grows, even where the methods agree. A rule that we built on such steps called 22 of 50 published cases of selective deposition rightly (44%), where always saying “no selectivity” gets 25."], "members": [{"member": "amorphous SiO₂ with 4.1 OH per nm²", "r²SCAN+rVV10": -0.66, "rev-vdW-DF2": -0.56, "optB88-vdW": -0.91, "HSE06-D3(BJ)": -0.66, "ωB97M-V": -0.71}, {"member": "amorphous Si₃N₄ with 4.3 NH₂ and 4.3 NH per nm²", "r²SCAN+rVV10": -0.73, "rev-vdW-DF2": -0.64, "optB88-vdW": -0.95, "HSE06-D3(BJ)": -0.7, "ωB97M-V": -0.8}, {"member": "bare Ru(0001)", "r²SCAN+rVV10": -0.56, "rev-vdW-DF2": -0.46, "optB88-vdW": -0.7}, {"member": "methylated amorphous SiO₂ (a model of SiOCH), with 2.8 Si–CH₃ and 1.4 OH per nm²", "r²SCAN+rVV10": -0.82, "rev-vdW-DF2": -0.67, "optB88-vdW": -1.0, "HSE06-D3(BJ)": -0.81, "ωB97M-V": -0.85}]}, {"quantity": "the energy of the fastest reaction's top on the layer with one molecule missing, from the reactants, in eV"}]}